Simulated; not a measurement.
{"reaction": "Rh(acac)(cod) + AlCl3 → Rh(cod)Cl + Al(acac)Cl2", "what": "Exchange of ligands in the gas: acac on Rh changes places with Cl on the Al of AlCl3.", "abbreviations": {"acac": "acetylacetonate, C5H7O2", "cod": "1,5-cyclooctadiene, C8H12"}, "about": "One reaction of two uncharged molecules in the gas. The first is a precursor for atomic layer or chemical vapour deposition, a fragment of one or the product of its earlier exchanges, and the other a co-reactant, etchant, by-product or radical that it may meet. Such reactions run where doses overlap, and are only analogues of those on a surface. The reaction was listed by rule, so the same pair may react faster in another way, and its molecules may never have been made. Each is taken as a monomer, though some, such as BH3 and many of Al's, dimerise. Formulas show which atoms are joined, and no multiple bonds.", "method": {"program": "PySCF 2.15.1, in Gaussian basis sets with density fitting. Elements beyond Kr have scalar-relativistic core potentials, and lighter ones no relativity.", "search": "The learned potential OrbMol-v2 searched each molecule's shapes, conformers and spins. It sought the path from random guesses with the bonds half made, and by drawing the free molecules together, and followed each saddle down on both sides. Isomers of one complex are taken to interconvert freely.", "structures": "The lowest few forms of each molecule and the lowest path's saddles were relaxed in ωB97X-D3(BJ), in def2-TZVP with def2-SVP on C and H. So were that path's intermediates, and the reactants' complex and the deepest one where the potential binds them by over 34 kJ/mol, in one whole spin. That functional also gave the harmonic vibrations (by finite differences), the dipoles, the Mayer bond orders and the Hirshfeld charges, whose free atoms are spherical, spin-restricted Hartree–Fock ones.", "energies": "Single points on those structures in def2-TZVPD, with no counterpoise correction. ωB97M-V is the main method, and each molecule has the spin that is lowest in it. Open shells are unrestricted, and so is a singlet saddle, pair's complex or molecule with a partly filled d shell, where ωB97X-D3(BJ) finds that lower. Those states were tested for stability only in that functional, from which the others start. The d⁰ molecules of Cr, Ru and Os were tested too, unless a doubt says otherwise, but are taken as open shells only where all four functionals prefer that by 8 kJ/mol or more, since exact exchange favours it. Other singlet molecules are restricted and untested. r²SCAN has no exact exchange, and usually puts barriers too low. Spin–orbit coupling is left out, but for the levels of free O, OH and halogen atoms, which are from separate first-order PBE0 runs in our DFT code.", "thermal_terms": "Ideal gases at 1 bar, of rigid rotors with unscaled harmonic vibrations, each in one conformer. The entropy of modes under about 100 cm⁻¹ is damped by Grimme's formula. All the methods share these terms.", "rates": "Transition-state theory from the free reactants over each saddle, with Eckart's tunnelling. That is in series with their meeting, as hard spheres 5 Å across, and with the products' parting, by detailed balance with such a meeting (or for a single product, with its falling apart at kT/h). They're forward rates, in the limit of high pressure, with any complex in a steady state. An error of 10 kJ/mol changes one eightfold at 300 °C. The shared entropies' error can be tenfold too, and isn't in the spread."}, "known_errors": ["Against measurements on small molecules, ωB97M-V missed three of our five marks. Its reaction enthalpies are off by 7 kJ/mol on average (8%) in 27 cases with no transition metal, which passed, and by 20 (24%) in 14 with one, which missed. Its 16 rates of abstraction are off threefold on average, which passed. Its 12 other rates are off twentyfold, and their changes between like cases by 106%, which missed. The worst are its only two of transition metals: Ti(NMe2)4 with NH3 is ten million times too slow, for no known reason, and Fe(CO)4 with H2, which changes spin, 20,000 times too fast. Its 20 activation energies are off by 7 kJ/mol (42%), which missed. In that order CCSD(T), which lacks that Ti case, is off by 6%, 16%, elevenfold, eightfold and 21%. Four more cases have no calculated rate. Nearly all the rates are of silanes and germanes, and none is of Mo, W, Ru, Rh or Ir, nor of an exchange between centres, a silylation, an addition to an oxo or a transfer of O.", "In 47 random cases with a rate, most of them small, a separate search from other random starts gave one over ten times higher in 1 (2%), by 300,000 times, and over ten times lower in 2.", "DFT refines only the potential's lowest saddle for a stage, unless that fails. "], "molecules": {"Rh(acac)(cod)": {"spin": "singlet", "reacting_bonds": ["Rh–O 2.05 Å, order 0.35; summed over that group's 2 donor atoms, 0.70"], "charges_e": ["Rh +0.34"], "dipole_D": 0.47, "symmetry_number": 2}, "AlCl3": {"spin": "singlet", "reacting_bonds": ["Al–Cl 2.07 Å, order 1.27"], "charges_e": ["Al +0.54"], "dipole_D": 0.0, "symmetry_number": 6}, "Rh(cod)Cl": {"spin": "singlet", "reacting_bonds": ["Rh–Cl 2.27 Å, order 0.83"], "charges_e": ["Rh +0.36"], "dipole_D": 5.62, "symmetry_number": 1}, "Al(acac)Cl2": {"spin": "singlet", "reacting_bonds": ["Al–O 1.80 Å, order 0.78; summed over that group's 2 donor atoms, 1.56"], "charges_e": ["Al +0.47"], "dipole_D": 7.4, "symmetry_number": 2}}, "reaction_enthalpy_at_298_K_kJ_mol": {"ωB97M-V": -84.2, "PW6B95-D3(BJ)": -93.0, "PBE0-D3(BJ)": -91.2, "r²SCAN-D4": -84.2, "range": "8.8 kJ/mol, 10% of their mean size", "signs": "agree"}, "of_which_zero_point_kJ_mol": 0.6, "reaction_entropy_at_298_K_J_mol_K": 18.2, "ωB97M-V_reaction_free_energy_at_1_bar_kJ_mol": {"100 °C": -90.9, "200 °C": -92.7, "300 °C": -94.5, "400 °C": -96.3}, "paths": [{"whole_spin": "singlet", "tries": 320, "path": "The lowest found. A lower one may exist.", "another_search": "Those tries were in two searches, of which the other found no path.", "stages": [{"saddle_between": "the reactants' complex and an intermediate with both the old and the new bonds, by descents in DFT", "imaginary_mode_cm-1": "126i", "enthalpy_over_the_free_reactants_at_298_K_kJ_mol": {"ωB97M-V": -45.0, "PW6B95-D3(BJ)": -44.7, "PBE0-D3(BJ)": -38.6, "r²SCAN-D4": -34.1, "range": "10.9 kJ/mol, 27% of their mean size", "signs": "agree"}, "of_which_zero_point_kJ_mol": 0.0, "entropy_at_298_K_J_mol_K": -181.8, "parting": ["Rh–O 2.11 Å, order 0.25; summed over that group's 2 donor atoms, 0.30", "Al–Cl 2.23 Å, order 0.77"], "forming": ["Rh–Cl 2.45 Å, order 0.47", "Al–O 2.09 Å, order 0.45; summed over that group's 2 donor atoms, 0.49"], "other_bonds_between_the_two": ["C–Al 2.26 Å, order 0.45"], "charge_on_the_first_reactants_atoms_e": 0.33, "structure_Å": "Rh 0.00 0.00 0.00; C 2.66 -1.76 -3.18; H 2.79 -2.73 -2.69; H 3.45 -1.06 -2.88; H 2.72 -1.93 -4.27; C 1.31 -1.20 -2.88; O 1.19 -0.03 -2.43; C 0.07 -1.89 -3.16; H 0.06 -2.61 -3.98; C -0.86 -2.19 -2.09; C -1.89 -3.25 -2.37; H -2.17 -3.26 -3.43; H -1.46 -4.23 -2.11; H -2.78 -3.07 -1.75; O -0.88 -1.66 -0.96; C 1.26 1.52 0.70; H 1.37 2.22 -0.14; C 0.04 1.55 1.40; H -0.70 2.29 1.07; C -0.18 1.02 2.80; H 0.21 1.72 3.55; H -1.27 0.97 2.96; C 0.42 -0.39 2.99; H 1.45 -0.33 3.36; H -0.15 -0.93 3.76; C 0.39 -1.18 1.69; H -0.34 -2.00 1.64; C 1.47 -1.24 0.78; H 1.51 -2.12 0.13; C 2.78 -0.49 0.92; H 3.29 -0.55 -0.05; H 3.44 -0.99 1.65; C 2.56 0.99 1.28; H 3.40 1.58 0.89; H 2.57 1.13 2.37; Al -0.68 0.23 -3.34; Cl -1.19 1.47 -1.56; Cl -2.68 -0.29 -3.94; Cl 0.23 1.24 -4.97"}, {"saddle_between": "an intermediate with both the old and the new bonds and the products' complex, by descents on the potential, whose saddle is like this one", "imaginary_mode_cm-1": "54i", "enthalpy_over_the_free_reactants_at_298_K_kJ_mol": {"ωB97M-V": -149.9, "PW6B95-D3(BJ)": -157.3, "PBE0-D3(BJ)": -146.9, "r²SCAN-D4": -141.4, "range": "15.9 kJ/mol, 11% of their mean size", "signs": "agree"}, "of_which_zero_point_kJ_mol": 3.8, "entropy_at_298_K_J_mol_K": -191.7, "parting": ["Rh–O 2.29 Å, order 0.09", "Al–Cl 2.41 Å, order 0.52"], "forming": ["Rh–Cl 2.38 Å, order 0.60", "Al–O 1.85 Å, order 0.59; summed over that group's 2 donor atoms, 1.21"], "other_bonds_between_the_two": ["Rh–Cl 2.96 Å, order 0.19"], "charge_on_the_first_reactants_atoms_e": 0.32, "structure_Å": "Rh 0.00 0.00 0.00; C 1.52 -5.98 1.51; H 0.99 -6.77 0.96; H 2.55 -5.95 1.13; H 1.51 -6.21 2.58; C 0.84 -4.67 1.19; O 1.00 -4.22 0.03; C 0.06 -4.01 2.18; H -0.10 -4.49 3.15; C -0.45 -2.74 1.97; C -1.26 -2.02 3.00; H -1.29 -2.56 3.96; H -0.86 -1.01 3.16; H -2.28 -1.90 2.61; O -0.29 -2.11 0.84; C -0.86 1.88 -0.13; H -1.91 1.74 -0.39; C 0.08 1.69 -1.18; H -0.33 1.40 -2.16; C 1.48 2.27 -1.23; H 2.02 1.74 -2.03; H 1.45 3.33 -1.53; C 2.23 2.08 0.09; H 2.09 2.94 0.76; H 3.31 2.02 -0.10; C 1.78 0.81 0.80; H 2.50 -0.03 0.78; C 0.79 0.77 1.79; H 0.85 -0.06 2.50; C -0.03 1.96 2.25; H -0.87 1.56 2.85; H 0.56 2.60 2.93; C -0.59 2.77 1.08; H -1.53 3.26 1.38; H 0.09 3.58 0.80; Al -0.04 -2.87 -0.83; Cl -1.51 -1.08 -1.48; Cl -1.30 -4.34 -1.74; Cl 1.66 -1.83 -1.62"}], "lowest_complexes_found": [{"what": "the products' complex", "enthalpy_over_the_free_reactants_at_298_K_kJ_mol": {"ωB97M-V": -199.0, "PW6B95-D3(BJ)": -206.7, "PBE0-D3(BJ)": -198.5, "r²SCAN-D4": -189.6, "range": "17.1 kJ/mol, 9% of their mean size", "signs": "agree"}, "entropy_at_298_K_J_mol_K": -175.8, "parting": ["Rh–O 4.54 Å, order 0.00", "Al–Cl 2.34 Å, order 0.57"], "forming": ["Rh–Cl 2.38 Å, order 0.57", "Al–O 1.82 Å, order 0.79; summed over that group's 2 donor atoms, 1.49"], "other_bonds_between_the_two": ["Rh–Cl 2.41 Å, order 0.50"], "charge_on_the_first_reactants_atoms_e": 0.22}, {"what": "an intermediate with both the old and the new bonds", "enthalpy_over_the_free_reactants_at_298_K_kJ_mol": {"ωB97M-V": -160.0, "PW6B95-D3(BJ)": -164.7, "PBE0-D3(BJ)": -155.8, "r²SCAN-D4": -148.5, "range": "16.2 kJ/mol, 10% of their mean size", "signs": "agree"}, "entropy_at_298_K_J_mol_K": -180.6, "parting": ["Rh–O 2.18 Å, order 0.11", "Al–Cl 2.40 Å, order 0.50"], "forming": ["Rh–Cl 2.36 Å, order 0.64", "Al–O 1.88 Å, order 0.56; summed over that group's 2 donor atoms, 1.17"], "charge_on_the_first_reactants_atoms_e": 0.36}, {"what": "the reactants' complex", "enthalpy_over_the_free_reactants_at_298_K_kJ_mol": {"ωB97M-V": -153.7, "PW6B95-D3(BJ)": -148.1, "PBE0-D3(BJ)": -144.8, "r²SCAN-D4": -139.5, "range": "14.2 kJ/mol, 10% of their mean size", "signs": "agree"}, "entropy_at_298_K_J_mol_K": -175.7, "parting": ["Rh–O 2.11 Å, order 0.29; summed over that group's 2 donor atoms, 0.45", "Al–Cl 2.13 Å, order 1.02"], "forming": ["Rh–Cl 3.01 Å, order 0.17", "Al–O 1.83 Å, order 0.64"], "charge_on_the_first_reactants_atoms_e": 0.34}]}], "rates": {"°C": [100, 200, 300, 400], "log10_rate_constant_cm3_per_molecule_and_s": {"ωB97M-V": [-10.0, -11.0, -11.8, -12.4], "PW6B95-D3(BJ)": [-10.0, -11.1, -11.8, -12.4], "PBE0-D3(BJ)": [-10.7, -11.7, -12.4, -12.9], "r²SCAN-D4": [-11.3, -12.2, -12.8, -13.2], "range": [1.3, 1.2, 1.0, 0.8]}, "ωB97M-V_log10_chance_per_collision": [-0.4, -1.4, -2.3, -2.8], "ωB97M-V_limited_at_300_°C_by": "a saddle", "ωB97M-V_tunnelling_factor_at_the_highest_saddle": [1.0, 1.0, 1.0, 1.0]}, "doubts": ["Some of these results are doubtful; see the notes after them."], "notes_on_the_results": {"doubts": ["DFT didn't confirm the potential's lowest saddle for a stage of the singlet path, so the one given is from its next, which was up to 39 kJ/mol higher.", "Only one of the two searches found the lowest saddle, and it found no other near it. So this pair's saddles are easily missed, and a far lower one may exist.", "Its highest saddle lies below the free reactants in electronic energy, where transition-state theory overstates the rate. No barrier was sought on the way into the complex before it."]}, "run_times": ["search over shapes, conformers and spins, with the learned potential OrbMol-v2 (35 atoms): 163 s on 16 vCPUs (AMD EPYC).", "ωB97X-D3(BJ) relaxations and vibrations, and single points in four functionals, in PySCF (35 atoms): 6,096 s on 16 vCPUs (AMD EPYC).", "search over shapes, conformers and spins, with the learned potential OrbMol-v2, 3 runs (4 to 22 atoms): 13 to 62 s each on 4 vCPUs (AMD EPYC, Intel Xeon).", "ωB97X-D3(BJ) relaxations and vibrations, and single points in four functionals, in PySCF (4 atoms): 68 s on 4 vCPUs (AMD EPYC).", "ωB97X-D3(BJ) relaxations and vibrations, and single points in four functionals, in PySCF, 2 runs (17 to 22 atoms): 1,246 to 3,801 s each on 8 vCPUs (AMD EPYC).", "search for a reaction's path, with the learned potential OrbMol-v2, 2 runs (39 atoms): 3,391 to 5,916 s each on 16 vCPUs (AMD EPYC).", "ωB97X-D3(BJ) relaxation of a complex, its vibrations, and single points in four functionals, in PySCF, 5 runs (39 atoms): 11,663 to 16,500 s each on 32 vCPUs (AMD EPYC, Intel Xeon).", "ωB97X-D3(BJ) saddle search and vibrations, and single points in four functionals, in PySCF (39 atoms): 25,180 s on 32 vCPUs (Intel Xeon).", "a saddle search in PySCF, with no result as it passed its time limit: 60,004 s on 32 vCPUs (Intel Xeon).", "ωB97X-D3(BJ) saddle search and vibrations, and single points in four functionals, in PySCF (39 atoms): 40,991 s on 60 vCPUs (AMD EPYC)."]}